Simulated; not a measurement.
{"series": "Ordered monolayers: R = 1H,1H,2H,2H-perfluorodecyl; Ge–H* + R–CH=CH₂ → Ge–CH₂CH₂R*", "what_changes": "the face", "about": "These values are gathered from the members' own records, and the series may have further members that aren't given here. A pair of members is compared in the methods that have both. The methods disagree on it if two put it in opposite orders, each by more than any stated margin, and it's otherwise too close to tell if one is within that margin. Signs are counted likewise. A percentage is null where the mean size is within the margin. Agreement between methods doesn't show that they're right.", "quantities": [{"quantity": "the energy of the equation, per molecule, in eV", "methods_and_checks": ["Plane-wave PAW DFT in VASP 6.6.1, at 0 K with no vibrations. rev-vdW-DF2 relaxed the structures, and r²SCAN+rVV10, optB88-vdW and BEEF-vdW are single points on those. Each member's value is that of its density nearest to close packing, of up to three, leaving out any so crowded that a sparser layer is over 0.1 eV lower per molecule and lower even per area, and if possible any with an unbound molecule. Its note gives that density, which also moves its values. These calculations missed our marks against measured monolayers, as their changes of work function are off by 69 to 87%, mostly too negative, and their energies are unchecked. A second, harder search of 55 random layers found a packing over 0.1 eV lower for 3 of them, by up to 0.3 eV (16%). It moved their changes of work function, which depend strongly on the packing, by about 0.14 eV (12%) on average, and by up to 1.6 eV."], "members": [{"member": "Ge(100)-(2×1), with one H on each dimer atom", "note": "At 3.13 molecules per nm².", "rev-vdW-DF2": -1.97, "r²SCAN+rVV10": -2.29, "optB88-vdW": -2.49, "BEEF-vdW": -1.92}, {"member": "Ge(111), with one H on each top Ge atom", "note": "At 2.89 molecules per nm².", "rev-vdW-DF2": -1.99, "r²SCAN+rVV10": -2.24, "optB88-vdW": -2.46, "BEEF-vdW": -1.98}], "agreement": {"margin": 0.1, "all methods": {"on_each_member's_sign": {"agree": 2, "disagree": 0}, "on_each_pair's_order": {"agree": 0, "disagree": 0, "too_close_to_tell": 1}}, "r²SCAN+rVV10 against rev-vdW-DF2": {"on_each_member's_sign": {"agree": 2, "disagree": 0}, "on_each_pair's_order": {"agree": 0, "disagree": 0, "too_close_to_tell": 1}, "mean_difference": -0.285, "mean_absolute_difference_as_percent_of_the_mean_size": 14.4, "mean_absolute_difference_in_changes_between_members_as_percent_of_their_mean_size": null}, "optB88-vdW against rev-vdW-DF2": {"on_each_member's_sign": {"agree": 2, "disagree": 0}, "on_each_pair's_order": {"agree": 0, "disagree": 0, "too_close_to_tell": 1}, "mean_difference": -0.495, "mean_absolute_difference_as_percent_of_the_mean_size": 25.0, "mean_absolute_difference_in_changes_between_members_as_percent_of_their_mean_size": null}, "BEEF-vdW against rev-vdW-DF2": {"on_each_member's_sign": {"agree": 2, "disagree": 0}, "on_each_pair's_order": {"agree": 0, "disagree": 0, "too_close_to_tell": 1}, "mean_difference": 0.03, "mean_absolute_difference_as_percent_of_the_mean_size": 1.5, "mean_absolute_difference_in_changes_between_members_as_percent_of_their_mean_size": null}}}, {"quantity": "the change of work function, in eV", "methods_and_checks": ["Plane-wave PAW DFT in VASP 6.6.1, at 0 K with no vibrations. rev-vdW-DF2 relaxed the structures, and r²SCAN+rVV10, optB88-vdW and BEEF-vdW are single points on those. Each member's value is that of its density nearest to close packing, of up to three, leaving out any so crowded that a sparser layer is over 0.1 eV lower per molecule and lower even per area, and if possible any with an unbound molecule. Its note gives that density, which also moves its values. These calculations missed our marks against measured monolayers, as their changes of work function are off by 69 to 87%, mostly too negative, and their energies are unchecked. A second, harder search of 55 random layers found a packing over 0.1 eV lower for 3 of them, by up to 0.3 eV (16%). It moved their changes of work function, which depend strongly on the packing, by about 0.14 eV (12%) on average, and by up to 1.6 eV."], "members": [{"member": "Ge(100)-(2×1), with one H on each dimer atom", "note": "At 3.13 molecules per nm².", "rev-vdW-DF2": 0.5, "r²SCAN+rVV10": 0.51, "optB88-vdW": 0.49, "BEEF-vdW": 0.49}, {"member": "Ge(111), with one H on each top Ge atom", "note": "At 2.89 molecules per nm².", "rev-vdW-DF2": 0.58, "r²SCAN+rVV10": 0.6, "optB88-vdW": 0.56, "BEEF-vdW": 0.58}], "agreement": {"margin": 0.3, "all methods": {"on_each_member's_sign": {"agree": 2, "disagree": 0}, "on_each_pair's_order": {"agree": 0, "disagree": 0, "too_close_to_tell": 1}}, "r²SCAN+rVV10 against rev-vdW-DF2": {"on_each_member's_sign": {"agree": 2, "disagree": 0}, "on_each_pair's_order": {"agree": 0, "disagree": 0, "too_close_to_tell": 1}, "mean_difference": 0.015, "mean_absolute_difference_as_percent_of_the_mean_size": 2.8, "mean_absolute_difference_in_changes_between_members_as_percent_of_their_mean_size": null}, "optB88-vdW against rev-vdW-DF2": {"on_each_member's_sign": {"agree": 2, "disagree": 0}, "on_each_pair's_order": {"agree": 0, "disagree": 0, "too_close_to_tell": 1}, "mean_difference": -0.015, "mean_absolute_difference_as_percent_of_the_mean_size": 2.8, "mean_absolute_difference_in_changes_between_members_as_percent_of_their_mean_size": null}, "BEEF-vdW against rev-vdW-DF2": {"on_each_member's_sign": {"agree": 2, "disagree": 0}, "on_each_pair's_order": {"agree": 0, "disagree": 0, "too_close_to_tell": 1}, "mean_difference": -0.005, "mean_absolute_difference_as_percent_of_the_mean_size": 0.9, "mean_absolute_difference_in_changes_between_members_as_percent_of_their_mean_size": null}}}]}